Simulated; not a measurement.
{"series": "Paramagnetic Au as an interstitial, at the charge 0, with S = 1/2", "what_changes": "the host or the site, and with them perhaps the atom that holds the spin", "about": "These values are gathered from the members' own records, and the series may have further members that aren't given here. A pair of members is compared in the methods that have both. The methods disagree on it if two put it in opposite orders, each by more than any stated margin, and it's otherwise too close to tell if one is within that margin. Signs are counted likewise. A percentage is null where the mean size is within the margin. Agreement between methods doesn't show that they're right.", "quantities": [{"quantity": "the isotropic hyperfine coupling of ¹⁹⁷Au, in MHz", "methods_and_checks": ["These are calculated by DFT in VASP, in HSE06, a dielectric-dependent PBE0, r²SCAN and PBEsol, all at HSE06's static structure, with no spin–orbit coupling. Even in the hybrids, a small isotropic part can be off by tens of per cent or more for that reason, as each record's tests on radicals show. Each cell has one k-point. For the same spin density a coupling goes as 1/S. Against measured couplings, HSE06's median error in size was 7% for nuclei other than transition-metal guests' own, which passed our check, and 39% for those, which missed it: d³ and d⁵ ions were too small, and the d⁷ and d⁸ ions of Co, Ni and Cu too large."], "members": [{"member": "Au_i(0) in 4H-SiC", "note": "never the lowest charge", "HSE06": 1.03}, {"member": "Au_i(0) in monoclinic HfO₂", "note": "never the lowest charge", "HSE06": 1614.0, "DD-PBE0": 1602.0, "r²SCAN": 1648.0}, {"member": "Au_i(0) in silicon", "note": "never the lowest charge; its spin is spread widely", "HSE06": 810.0, "DD-PBE0": 761.0, "r²SCAN": 812.0}, {"member": "Au_i(0) in wurtzite GaN", "note": "In PBEsol this coupling differs between the one k-point and a mesh by 13% of the larger.", "HSE06": 10.7, "DD-PBE0": 12.8, "r²SCAN": 14.5, "PBEsol": 19.0}, {"member": "Au_i(0) in α-Al₂O₃", "note": "never the lowest charge", "HSE06": 1859.0, "DD-PBE0": 1886.0, "r²SCAN": 1906.0}, {"member": "Au_i(0) in α-quartz SiO₂", "note": "never the lowest charge", "HSE06": 2313.0, "DD-PBE0": 2294.0, "r²SCAN": 2395.0}, {"member": "Au_i(0) in β-Si₃N₄", "HSE06": 2562.0, "DD-PBE0": 2555.0, "r²SCAN": 2630.0}]}, {"quantity": "the net spin in the space that is nearer to the guest than to any other atom, in electrons", "methods_and_checks": ["These are calculated by DFT in VASP, in HSE06, a dielectric-dependent PBE0, r²SCAN and PBEsol, all at HSE06's static structure, with no spin–orbit coupling. Even in the hybrids, a small isotropic part can be off by tens of per cent or more for that reason, as each record's tests on radicals show. Each cell has one k-point. For the same spin density a coupling goes as 1/S. Against measured couplings, HSE06's median error in size was 7% for nuclei other than transition-metal guests' own, which passed our check, and 39% for those, which missed it: d³ and d⁵ ions were too small, and the d⁷ and d⁸ ions of Co, Ni and Cu too large."], "members": [{"member": "Au_i(0) in 4H-SiC", "note": "never the lowest charge", "HSE06": 0.005, "DD-PBE0": 0.006, "r²SCAN": 0.005, "PBEsol": 0.007}, {"member": "Au_i(0) in monoclinic HfO₂", "note": "never the lowest charge", "HSE06": 0.289, "DD-PBE0": 0.288, "r²SCAN": 0.281, "PBEsol": 0.269}, {"member": "Au_i(0) in silicon", "note": "never the lowest charge; its spin is spread widely", "HSE06": 0.126, "DD-PBE0": 0.116, "r²SCAN": 0.119, "PBEsol": 0.102}, {"member": "Au_i(0) in wurtzite GaN", "HSE06": 0.011, "DD-PBE0": 0.013, "r²SCAN": 0.011, "PBEsol": 0.015}, {"member": "Au_i(0) in α-Al₂O₃", "note": "never the lowest charge", "HSE06": 0.239, "DD-PBE0": 0.241, "r²SCAN": 0.229, "PBEsol": 0.227}, {"member": "Au_i(0) in α-quartz SiO₂", "note": "never the lowest charge", "HSE06": 0.424, "DD-PBE0": 0.429, "r²SCAN": 0.413, "PBEsol": 0.405}, {"member": "Au_i(0) in β-Si₃N₄", "HSE06": 0.445, "DD-PBE0": 0.445, "r²SCAN": 0.429, "PBEsol": 0.405}], "agreement": {"margin": 0.02, "all methods": {"on_each_member's_sign": {"agree": 5, "disagree": 0, "too_close_to_tell": 2}, "on_each_pair's_order": {"agree": 19, "disagree": 0, "too_close_to_tell": 2}}, "DD-PBE0 against HSE06": {"on_each_member's_sign": {"agree": 5, "disagree": 0, "too_close_to_tell": 2}, "on_each_pair's_order": {"agree": 19, "disagree": 0, "too_close_to_tell": 2}, "mean_difference": -0.000143, "mean_absolute_difference_as_percent_of_the_mean_size": 1.4, "mean_absolute_difference_in_changes_between_members_as_percent_of_their_mean_size": 2.3}, "r²SCAN against HSE06": {"on_each_member's_sign": {"agree": 5, "disagree": 0, "too_close_to_tell": 2}, "on_each_pair's_order": {"agree": 19, "disagree": 0, "too_close_to_tell": 2}, "mean_difference": -0.00743, "mean_absolute_difference_as_percent_of_the_mean_size": 3.4, "mean_absolute_difference_in_changes_between_members_as_percent_of_their_mean_size": 3.2}, "PBEsol against HSE06": {"on_each_member's_sign": {"agree": 5, "disagree": 0, "too_close_to_tell": 2}, "on_each_pair's_order": {"agree": 19, "disagree": 0, "too_close_to_tell": 2}, "mean_difference": -0.0156, "mean_absolute_difference_as_percent_of_the_mean_size": 7.9, "mean_absolute_difference_in_changes_between_members_as_percent_of_their_mean_size": 8.3}}}]}